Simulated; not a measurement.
{"material": "P-3m1 SbTe(0001) on R-3m Sb₂Te₃(0001)", "family": "junctions of semiconductors and insulators", "design": {"substrate": "Sb2Te3", "film": "SbTe", "fit": 1}, "method": "Our DFT code. r²SCAN+rVV10 with PAW at 480 eV and a dipole correction, on two stoichiometric slabs that meet at one interface, in vacuum. A metal's slab is about 12 Å thick, and another's about 18 to 22 Å, or less in the densest crystals. The learned potential PET-MAD, with D3, thins the strained film, relaxes each slab's far face, and searches the placings of a few stored endings. It moves a magnetic metal, and some other magnets, only as a whole, and those thin as a usual metal does. For up to three pairs of endings, DFT then relaxes up to 6 Å on each side of the interface, with the rest of the film rigid, and the same atoms of each slab alone. The values are those of the pair with the highest work of separation less the cost of its two cuts, which is the potential's less what the bare slabs gain in DFT. Band edges are the unstrained bulk crystals' in HSE06, plus spin–orbit shifts from r²SCAN in VASP where an element is as heavy as Cu (in a magnet, only with Se, Br, Te or I). They are lined up by the atoms' potentials in each slab's middle, and followed to the interface along any field there. Where a metal's carriers enter r²SCAN's own bands, they are read just behind the relaxed atoms. The crystals were relaxed once beforehand in VASP's r²SCAN+rVV10, and PET-MAD ranked their faces.", "check_against_measurements": {"summary": "The valence offsets were compared with published measurements on 103 pairs, whatever face was measured, and the conduction offsets on 40, many of them derived from measured gaps. They were 0.91 and 0.93 eV off (root mean square). Half of the valence offsets were within 0.38 eV, but 19 missed by over 1 eV, and the worst by 3.9 eV. Sorted afterwards, those with a face that is said to be made neutral by a partly filled plane, or with a warning of a field, did no better than predicting no change, and those with a gap of over 6 eV were about 1.2 eV off. The work and the dipole are unchecked. About a fifth of the library was added after this comparison: most of its magnets, ordered alloys and semimetals, every crystal of over 24 atoms, and those with Pr, Nd or a noble gas.", "properties": {"valence offset": {"bar": "missed, with a mean error in a change of 0.92 eV, against a bar of 0.35 and 1.76 for predicting no change", "least_change_taken_as_resolved": "0.95 eV"}, "conduction offset": {"bar": "missed, with a mean error in a change of 0.70 eV, against a bar of 0.35 and 1.42 for predicting no change", "least_change_taken_as_resolved": "0.95 eV"}}}, "known_limit": "Our DFT code often warns that a k-mesh, which is shifted off Γ, lacks the crystal's symmetry. For 107 bulk crystals with that warning, the HSE06 gaps were within 0.1 eV of VASP's. Its effect on the slabs is untested.", "no_result": "The band edges of bulk SbTe couldn't be calculated, so no DFT was run on the interface. The electrons did not reach self-consistency.", "run_times": ["structure search with the learned potential PET-MAD and D3 (27 atoms): 99 s on 16 vCPUs (AMD EPYC).", "r²SCAN+rVV10 potentials and edges of a bulk crystal in our DFT code, 2 runs (5 to 12 atoms): 5 to 6 s each on 16 vCPUs (AMD EPYC).", "HSE06 band edges of a bulk crystal in our DFT code, 2 runs (5 to 12 atoms): 10 to 38 s each on 16 vCPUs (AMD EPYC)."]}